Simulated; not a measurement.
{"film": "amorphous In–Ga–Zn oxide (In:Ga:Zn = 1:2:1)", "defect": "an oxygen vacancy", "series": "Oxygen vacancies in amorphous In–Ga–Zn oxide (In:Ga:Zn = 1:2:1), from site to site", "method": "Plane-wave PAW DFT in our DFT code, at the one k-point (¼, ¼, ¼) and at the film's own fixed lattice. r²SCAN found the structures, with the middle of a smooth cutoff at 330 eV in the searches and then at 540 eV. HSE06, DD-PBE0 and HISS are single points at those structures, at 510 eV. DD-PBE0 has 1/ε∞ = 0.287 of exact exchange, by the film's calculated ε∞, and HISS is a double range-separated hybrid. An even number of electrons was relaxed without spin, and then tested for a lower magnetic state in r²SCAN, but in the hybrids only at saddles with a narrow gap. \"HSE06, relaxed\" is no single point, but has each structure converged again in HSE06. At each charge DFT relaxed starting structures about the site, and for a full shell that stayed there a learned potential proposed more. The lowest form at the site was taken, which needn't be the lowest in the cell. Where hops were searched, it then settled, step by step, into any lower minimum that it reaches with its electrons kept, either over less than 0.2 eV or, if that minimum is no hop away, by a way no higher than its lowest hop. Values are for the settled form unless they say otherwise. A vacancy lies at that O site of the perfect film which is left over when all O are matched to those by the least movement, so it can move while trapped electrons stay on some of the same metals. An ionised one often settles at another site, and its main level then includes that move. Annealing, which wasn't done, would let an ionised one find lower sites and the glass close up further about it, and so raise its levels. A hop moves an O or H by over 1.5 Å to another site, or changes what an H is bonded to. It keeps any trapped electrons at every minimum and saddle on its way, and in r²SCAN has a barrier back of at least 0.15 eV. Its barrier is r²SCAN's highest saddle over the start, with no zero-point energy or correction for images. Where it has several, those within 0.1 eV of that one were tested too, and some lower ones, as where its prefactor is large. Its rate adds the waiting time over any of them that lengthens the wait by a quarter or more in some method. An untested one may still be the slowest. A rate is along that one way, and counts no time in any minimum but the start. A hop's end may fall further. A single hop may be undone, so these aren't the activation energies of diffusion. Climbing-image nudged elastic bands (NEBs) ran towards the likeliest neighbouring minima. A saddle was sought at each hump, and any that converged was relaxed down both sides, until saddles, or NEBs with no hump, joined the two ends, or a few rounds had run. The lowest hops found are given, with each sort of end in turn. Rates are from harmonic transition-state theory with quantum modes and no thermal expansion, times Skodje and Truhlar's tunnelling factor for a parabolic barrier. A prefactor is one saddle's rate divided by exp(−barrier/kT), so it includes the zero-point energy, which the barrier leaves out. Every method's rate has r²SCAN's prefactor, in which any other mode within 15 cm⁻¹ of zero counts as 15. The modes are the whole cell's, at the lower cutoff. Structures and charges are r²SCAN's. In, Ga and Zn count as bonded to O within 2.65, 2.35 and 2.5 Å, and to H within 2.45, 2.2 and 2.25. A bond to O is broken or made if it passes that by 0.15 Å on both sides. Coordinates are in Å from the O, the vacant site, the H or the middle of two H.", "film's_making": "The film is modelled by 8 cubic, periodic and stoichiometric cells of 171 atoms, with no surface and no hydrogen of their own. A learned potential cooled each from a melt, at 10 K/ps from 1,900 to 700 K, at no pressure. r²SCAN relaxed the cells to zero pressure, though a cube keeps a shear stress of about 1 GPa, and aged them: it put a vacancy (neutral, and +2) or a proton at each O, or a hydride beside each metal atom, relaxed, undid that and relaxed again, and kept any form that was over 0.04 eV lower with no O–O or metal–metal bond. A wider search can still find lower ones. A sputtered or ALD film isn't made so, and its structure may differ.", "known_errors": "At 34 sites r²SCAN's search was repeated with twice the effort and another seed. Of their 50 lowest barriers, 37 stayed within 0.05 eV. The rest moved by a median of 24%, and three several-fold, mostly as the defect began in another form. At the full cutoff and with opposite finite differences, 12 hops' r²SCAN prefactors moved by 0.08 of a decade (root mean square; 20%), but the harmonic approximation itself wasn't tested. Converged again in cells eight times as large, in r²SCAN at the lower cutoff, 61 barriers moved by 0.10 eV (root mean square; 12% of their mean), and most where the defect rearranges the film widely. Nine more had saddles whose filled level lay over r²SCAN's conduction edge or within 0.3 eV of it, and at least four of those ionised. Even with their electrons kept at the defect, the nine fell by 25% on average (17% in HSE06 at those structures), and two by over 75%. At the same structures, 31 r²SCAN barriers differed in VASP by 0.05 eV (root mean square; 6%). Against the RPA at the same structures, 36 barriers of defects with H were on average 12% lower in r²SCAN, and 7 to 8% in HSE06 and DD-PBE0, while HISS's scattered by 12%. For 24 of bare vacancies, the root mean square difference was 5% in HSE06 and DD-PBE0, 10% in r²SCAN and 14% in HISS. ", "lab_check": "We found no measured barrier or rate that is known to be this defect's, so these values are unchecked. Models of films' anneals and transistors' drift that were built on like calculations have missed their tests against measurements.", "cell": {"atoms": "In18 Ga36 Zn18 O99", "side_Å": 12.83, "film's_density_g/cm³": 5.66}, "site": "cell 3, site 106 (InGa2Zn), an O that was chosen at random, apart from its cell's others", "charges": [{"charge": "+2", "start": {"vacant_O_site_in_the_perfect_film,_which_isn't_the_chosen_one": {"its_metals_(and_how_many_O_each_has)": "Ga at 1.90 Å (4 O), In at 2.15 Å (6 O), In at 2.25 Å (5 O)", "Bader_charge_e": -1.32, "electron's_potential_energy_over_the_mean_at_O_eV": 0.44}}, "search": "19 relaxations at neighbouring places, 36 NEBs and 40 saddles", "hops": [{"hop": "the vacancy moves", "saddles_on_the_way": 1, "film's_change": {"furthest_move": "O by 2.29 Å", "move_over_0.5_Å": "4 O, 1 In and 1 Zn", "bonds_broken": "1 Ga–O and 1 Zn–O", "bonds_made": "1 Ga–O and 1 Zn–O"}, "saddle": {"its_unstable_mode_moves_most": "O", "moving_O's_metals": "Ga at 1.87 Å (4 O), Ga at 2.01 Å (5 O), In at 2.05 Å (5 O)", "atoms_within_3.5_Å_of_the_moving_O_xyz": "O 0.00 0.00 0.00; Ga 0.91 -1.63 -0.11; Ga -1.49 -0.60 1.21; In 0.72 1.77 -0.74; O -0.57 -2.20 0.84; O 1.86 -1.20 -1.67; O 1.12 2.23 1.34; O -1.03 0.52 2.61; Ga 0.70 1.14 2.75; O -3.09 0.00 0.57; O 0.90 1.39 -2.86; O -0.67 3.10 -1.39; Ga 1.23 -0.39 -3.23", "imaginary_wavenumber_cm⁻¹": 77}, "end": {"metals_about_the_emptied_site": "In2GaZn"}, "end_over_the_start_eV": {"r²SCAN": 0.07, "HSE06": 0.1, "DD-PBE0": 0.11, "HISS": 0.17, "HSE06, relaxed": 0.07}, "barrier_eV": {"r²SCAN": 0.24, "HSE06": 0.18, "DD-PBE0": 0.16, "HISS": 0.13, "HSE06, relaxed": 0.19}, "barrier's_range_across_methods": {"eV": 0.11, "percent_of_their_mean": 61}, "zero-point_change_eV": 0.0, "rates": {"100 °C": {"prefactor_THz": 9.1, "log10_of_the_rate_per_second": {"r²SCAN": 9.7, "HSE06": 10.5, "DD-PBE0": 10.8, "HISS": 11.2, "HSE06, relaxed": 10.4}, "range_in_decades": 1.5}, "250 °C": {"prefactor_THz": 9.9, "log10_of_the_rate_per_second": {"r²SCAN": 10.7, "HSE06": 11.3, "DD-PBE0": 11.4, "HISS": 11.7, "HSE06, relaxed": 11.2}, "range_in_decades": 1.1}, "400 °C": {"prefactor_THz": 10.0, "log10_of_the_rate_per_second": {"r²SCAN": 11.2, "HSE06": 11.7, "DD-PBE0": 11.8, "HISS": 12.0, "HSE06, relaxed": 11.6}, "range_in_decades": 0.8}}, "notes": ["In DD-PBE0 and HISS there is little or no barrier back, so the end wouldn't last."]}, {"hop": "the vacancy moves", "saddles_on_the_way": 1, "film's_change": {"furthest_move": "O by 2.79 Å", "move_over_0.5_Å": "3 O, 2 Ga and 1 In", "bonds_broken": "3 Ga–O", "bonds_made": "2 In–O, 3 Ga–O and 1 Zn–O"}, "saddle": {"its_unstable_mode_moves_most": "O", "moving_O's_metals": "In at 2.04 Å (5 O), In at 2.16 Å (5 O)", "atoms_within_3.5_Å_of_the_moving_O_xyz": "O 0.00 0.00 0.00; In 0.87 1.65 0.84; In -1.51 -0.64 -1.40; Ga 1.26 -1.31 1.56; Ga 1.69 -1.00 -1.69; O 2.31 -1.32 -0.01; O 0.12 -1.34 -2.45; O 1.74 0.29 2.36; O -0.32 -1.85 2.38; O 0.02 3.16 -0.43; O -2.99 0.80 -0.96; Ga -1.53 -0.60 2.96", "imaginary_wavenumber_cm⁻¹": 118}, "end": {"metals_about_the_emptied_site": "InGa2"}, "end_over_the_start_eV": {"r²SCAN": 1.12, "HSE06": 1.25, "DD-PBE0": 1.33, "HISS": 1.55, "HSE06, relaxed": 1.25}, "barrier_eV": {"r²SCAN": 1.4, "HSE06": 1.53, "DD-PBE0": 1.6, "HISS": 1.84, "HSE06, relaxed": 1.53}, "barrier's_range_across_methods": {"eV": 0.44, "percent_of_their_mean": 28}, "zero-point_change_eV": -0.09, "rates": {"100 °C": {"prefactor_THz": 67.0, "log10_of_the_rate_per_second": {"r²SCAN": -5.1, "HSE06": -6.8, "DD-PBE0": -7.8, "HISS": -11.0, "HSE06, relaxed": -6.9}, "range_in_decades": 5.9}, "250 °C": {"prefactor_THz": 45.0, "log10_of_the_rate_per_second": {"r²SCAN": 0.2, "HSE06": -1.1, "DD-PBE0": -1.8, "HISS": -4.0, "HSE06, relaxed": -1.1}, "range_in_decades": 4.2}, "400 °C": {"prefactor_THz": 38.0, "log10_of_the_rate_per_second": {"r²SCAN": 3.1, "HSE06": 2.1, "DD-PBE0": 1.6, "HISS": -0.2, "HSE06, relaxed": 2.1}, "range_in_decades": 3.3}}}, {"hop": "the vacancy moves", "saddles_on_the_way": 3, "at_the_highest": "a rearrangement on the way", "film's_change": {"furthest_move": "In by 1.88 Å", "move_over_0.5_Å": "2 In, 4 O and 1 Ga", "bonds_broken": "2 In–O and 2 Ga–O", "bonds_made": "3 In–O, 2 Ga–O and 1 Zn–O"}, "saddle": {"its_unstable_mode_moves_most": "Ga", "moving_O's_metals": "In at 2.03 Å (5 O), In at 2.11 Å (6 O)", "atoms_within_3.5_Å_of_the_moving_O_xyz": "O 0.00 0.00 0.00; In 1.35 -1.40 0.59; In -1.88 -0.66 -0.71; Ga -0.79 2.25 0.48; O -2.20 1.48 -0.45; O -2.45 -0.69 1.36; O 1.42 -2.04 -1.47; O 0.91 2.74 0.13; Ga 0.88 -0.74 -2.69; O -0.96 -0.67 -2.73; O 1.29 1.07 -2.70; O 1.61 -0.78 2.62; Ga 1.83 2.27 -1.44", "imaginary_wavenumber_cm⁻¹": 128}, "end": {"metals_about_the_emptied_site": "In2Ga"}, "end_over_the_start_eV": {"r²SCAN": 0.71, "HSE06": 0.85, "DD-PBE0": 0.9, "HISS": 1.07, "HSE06, relaxed": 0.85}, "barrier_eV": {"r²SCAN": 1.52, "HSE06": 1.63, "DD-PBE0": 1.69, "HISS": 1.86, "HSE06, relaxed": 1.64}, "barrier's_range_across_methods": {"eV": 0.34, "percent_of_their_mean": 21}, "zero-point_change_eV": -0.08, "rates": {"100 °C": {"prefactor_THz": 230.0, "log10_of_the_rate_per_second": {"r²SCAN": -6.1, "HSE06": -7.7, "DD-PBE0": -8.5, "HISS": -10.8, "HSE06, relaxed": -7.7}, "range_in_decades": 4.7}, "250 °C": {"prefactor_THz": 170.0, "log10_of_the_rate_per_second": {"r²SCAN": -0.4, "HSE06": -1.5, "DD-PBE0": -2.1, "HISS": -3.7, "HSE06, relaxed": -1.5}, "range_in_decades": 3.3}, "400 °C": {"prefactor_THz": 150.0, "log10_of_the_rate_per_second": {"r²SCAN": 2.8, "HSE06": 2.0, "DD-PBE0": 1.5, "HISS": 0.3, "HSE06, relaxed": 1.9}, "range_in_decades": 2.6}}}]}, {"charge": "0", "start": {"vacant_O_site_in_the_perfect_film": {"its_metals_(and_how_many_O_each_has)": "Ga at 1.84 Å (4 O), Ga at 2.06 Å (5 O), In at 2.10 Å (6 O), Zn at 2.25 Å (5 O)", "Bader_charge_e": -1.31, "electron's_potential_energy_over_the_mean_at_O_eV": -0.09}, "trapped_electrons": {"of_the_highest_filled_level": "Ga with 3 O has 23% (and gains 0.69 e), In with 5 O has 16% (and gains 0.47 e)", "closest_of_those_metals": "Ga–In at 2.76 Å, against 3.45 in the perfect film"}}, "search": "13 relaxations at neighbouring places, 11 NEBs and 11 saddles", "ionising": "It can give electrons to the conduction band. In r²SCAN the lowest such way found has its top 1.04 eV over the start. That is only an upper bound, and has no rate, since the band lies well over its true edge at this k-point. That way is lower than any hop that was found at this charge, so in r²SCAN it would probably ionise first.", "hops": [{"hop": "the vacancy moves", "saddles_on_the_way": 1, "film's_change": {"furthest_move": "O by 2.71 Å", "move_over_0.5_Å": "1 O and 1 In", "bonds_broken": "1 In–O and 1 Ga–O", "bonds_made": "2 Ga–O"}, "saddle": {"its_unstable_mode_moves_most": "O", "moving_O's_metals": "Zn at 1.88 Å (4 O), In at 2.07 Å (5 O), In at 2.19 Å (6 O)", "atoms_within_3.5_Å_of_the_moving_O_xyz": "O 0.00 0.00 0.00; Zn -0.11 -0.35 1.85; In -0.41 1.39 -1.48; In 0.29 -1.78 -1.23; O 0.92 -0.07 -2.47; O 1.64 -2.31 0.41; O 1.84 -0.01 2.24; Ga 2.59 1.18 0.70; O -1.31 0.92 2.63; Ga -2.67 -0.76 -1.61; O -1.23 3.05 -0.24; O -0.59 -2.20 2.49; O -1.39 -1.70 -2.69; O -0.92 -3.36 -0.24"}, "end": {"trapped_electrons": {"of_the_highest_filled_level": "Ga with 3 O has 23% (and gains 0.70 e), In with 5 O has 14% (and gains 0.43 e)", "closest_of_those_metals": "Ga–In at 2.79 Å, against 3.27 in the perfect film"}, "metals_about_the_emptied_site": "In2GaZn"}, "end_over_the_start_eV": {"r²SCAN": 0.45, "HSE06": 0.38, "DD-PBE0": 0.36, "HISS": 0.29, "HSE06, relaxed": 0.39}, "barrier_eV": {"r²SCAN": 2.14, "HSE06": 2.36, "DD-PBE0": 2.5}, "barrier's_range_across_methods": {"eV": 0.36, "percent_of_their_mean": 16}, "notes": ["At the saddle, in HISS and relaxed HSE06, the electrons lie in the conduction band, so there is no value.", "At the saddle, in r²SCAN and HSE06, the highest filled level lies over the conduction edge or within 0.3 eV of it, so in a larger cell the band may take its electrons.", "At the saddle, in DD-PBE0 and HISS, two electrons are unpaired, though the structure was found without spin.", "At the saddle, the program warns of gap_may_close in HISS and relaxed HSE06.", "At the saddle, relaxing in HSE06 led to another structure, with a move of 0.7 Å, so that has no value.", "It has no rates, as the start or the saddle has another imaginary mode, or the saddle none."]}]}], "note_on_the_runs": "A run of rough relaxations has up to four, with the time of all and the steps of the longest.", "run_times": ["rough r²SCAN relaxations of a search, in our DFT code, 10 runs (170 atoms): 92 to 605 s each on 8 vCPUs (AMD EPYC, Intel Xeon).", "rough r²SCAN bands, with their saddles and descents, in our DFT code, 47 runs (170 atoms): 156 to 1,705 s each on 8 vCPUs (AMD EPYC, Intel Xeon).", "r²SCAN saddle search and single point, in our DFT code, 5 runs (170 atoms): 248 to 468 s each on 8 vCPUs (AMD EPYC).", "single points in HSE06, DD-PBE0, HISS, with the search for lower states, in our DFT code, 8 runs (170 atoms): 37 to 263 s each on one H200.", "HSE06 saddle search and single point, in our DFT code, 4 runs (170 atoms): 28 to 89 s each on one H200.", "r²SCAN relaxation and single point, in our DFT code, 4 runs (170 atoms): 222 to 260 s each on 8 vCPUs (AMD EPYC).", "HSE06 relaxation and single point, in our DFT code, 4 runs (170 atoms): 20 to 38 s each on one H200.", "the whole cell's rough r²SCAN force constants, by finite differences, in our DFT code, 6 runs (170 atoms): 155 to 195 s each on one H200."]}